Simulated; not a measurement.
{"formula": "Sr2PdSi2", "space_group": "C2/m", "property": "Bader charges", "method": {"name": "r²SCAN, with Bader's analysis of the density", "program": "our DFT code", "known_error": "In our tests on over 100 crystals, our DFT code's and VASP's mean charges of an element differed by 0.01 e in the median, and by about 0.3 e at most, in perchlorates, where our DFT code's match a calculation with all the electrons."}, "notes": ["Sites are numbered by element in the order of the structure's list, and are given only where an element's atoms differ by 0.05 e or more.", "A Bader charge is not an oxidation state: in a salt it's usually smaller, and in an alloy it also counts how the atoms share the space.", "Our own script averages the atoms' charges, and gives any maximum of the density on a bond between two like atoms of a non-metal or metalloid to those atoms.", "Electrons between the atoms, as in an electride, count as an atom's unless the density has a maximum there."], "caution": "The crystal's structure or ground state is in some doubt; see the notes after the results.", "structure": {"cell": {"a": 11.496, "b": 4.389, "c": 12.032, "beta": 124.31}, "sites": [["Sr", "4i", 0.064, 0, 0.3484], ["Sr", "4i", 0.2075, 0, 0.1019], ["Pd", "4i", 0.2388, 0, 0.6816], ["Si", "4i", 0.3801, 0, 0.4177], ["Si", "4i", 0.5131, 0, 0.1073]], "relaxed_in": "r²SCAN", "starting_structure": "a guess, made by putting other elements into a known structure and scaling its cell"}, "values": {"mean_charges_e": {"Sr": 1.36, "Pd": -1.05, "Si": -0.83}, "charges_of_unlike_sites_e": {"Sr1": 1.41, "Sr2": 1.3, "Si1": -0.52, "Si2": -1.14}, "mean_basin_volumes_Å3": {"Sr": 20.2, "Pd": 27.3, "Si": 28.9}}, "ground_state": {"method": "r²SCAN", "program": "our DFT code", "energy_above_hull_meV_per_atom": 66, "magnetic_order": "none"}, "notes_on_the_results": {"notes": ["The remaining notes are on the crystal's structure and ground state.", "The crystal's relaxation moved far from the starting structure."]}, "run_times": {"this_property": ["Our DFT code, r²SCAN single point with Bader charges (10 atoms, 384 k-points): 15 s on 16 vCPUs (AMD EPYC)."]}}